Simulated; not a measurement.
{"formula": "Ba4LuIr3O12", "space_group": "R-3m", "property": "orbital make-up of the electronic states", "method": {"name": "r²SCAN, with Löwdin's projections of the states", "program": "our DFT code", "known_error": "In our tests on 61 crystals, our DFT code and VASP agreed within 0.05 eV on a centre and 1 point on a share nine times in ten, but another choice of orbitals often changes a share by 10 to 60% of itself, and typically moves a centre by 0.1 eV, or by 0.3 for an early metal's d and 0.7 for a metal's p."}, "notes": ["Our DFT code projects the states on free atoms' orbitals, made orthogonal by Löwdin's method, and our own script averages over energy, so counts and shares are approximate.", "A shell's centre is the mean energy of the middle 80% of its filled states, over all its element's atoms, and its marks are the means around their 10% and 90% points. Its count includes its share of the bonds, so a formally empty shell has one too.", "What a shell has below the lowest energy that is counted, as in the 2s bands of N, O and F, is left out, so its count can be short.", "Energies are from the Fermi level, and states are counted down to −12 eV, or −17 for Ba 5p. A shell may have gaps between its marks, so its centre is a mean and needn't be a level. Weight in a distant band can pull a mark far out, and the centre too.", "Densities of states are of both spins, and are converged to about 5%, except beside narrow peaks and in dips. Those at the Fermi level are averaged over about 0.1 eV, so beside a steep edge they take in its tail.", "The rest of the states lies in shells that aren't named, such as most elements' outer s, or in no orbital, as between the atoms. Most metals' empty p shells aren't projected on, so their neighbours' counts and shares take in part of that weight.", "The empty d shell of Ba is projected on for the shares, and not for the counts.", "The d shells of Ba and Lu are wide enough to take in part of the neighbours' states, so their weight in the filled states and at the Fermi level can be too high.", "r²SCAN puts Lu's filled 4f levels too high, so their centre is too shallow.", "The remaining notes are on the crystal's structure and ground state.", "Without a U, r²SCAN can turn an insulating oxide or halide with moments into a metal.", "The magnetic orders were compared without spin–orbit coupling, which is strong on Ir, and can change which is lowest.", "r²SCAN can give a metal moments that are too large, or that the real one lacks, and can choose the wrong order."], "values": {"filled_shells": {"Ba 5p": {"electrons_per_atom": 5.9, "centre_eV": -12.28, "lower_mark_eV": -12.6, "upper_mark_eV": -11.3}, "Lu 5d": {"electrons_per_atom": 1.4, "centre_eV": -3.88, "lower_mark_eV": -6.5, "upper_mark_eV": -1.2}, "Lu 4f": {"electrons_per_atom": 14.0, "centre_eV": -2.86, "lower_mark_eV": -3.4, "upper_mark_eV": -2.3}, "Ir 5d": {"electrons_per_atom": 6.6, "centre_eV": -4.22, "lower_mark_eV": -7.1, "upper_mark_eV": -0.4}, "O 2p": {"electrons_per_atom": 5.0, "centre_eV": -3.84, "lower_mark_eV": -6.5, "upper_mark_eV": -1.5}}, "states_at_the_fermi_level_per_eV_per_atom": 0.37, "mean_states_per_eV_per_atom_in_ranges_from_the_fermi_level": {"−1.5 to 0 eV": 0.4, "−0.3 to 0 eV": 0.41, "0 to 0.3 eV": 0.3, "0 to 1.5 eV": 0.13}, "shares_at_the_fermi_level_percent": {"Ir 5d": 51, "O 2p": 42, "Ba 5d": 4, "Lu 5d": 1, "Lu 4f": 1, "the rest": 2}, "states_at_the_fermi_level_per_eV_per_atom_of_its_element": {"Ba 5d": 0.066, "Lu 5d": 0.042, "Lu 4f": 0.041, "Ir 5d": 1.24, "O 2p": 0.26}}, "structure": {"cell": {"a": 5.854, "c": 29.118}, "sites": [["Ba", "6c", 0, 0, 0.1283], ["Ba", "6c", 0, 0, 0.2871], ["Lu", "3a", 0, 0, 0], ["Ir", "3b", 0, 0, 0.5], ["Ir", "6c", 0, 0, 0.4134], ["O", "18h", 0.1575, 0.8425, 0.4573], ["O", "18h", 0.1589, 0.8411, 0.6242]], "relaxed_in": "r²SCAN", "starting_structure": "a guess, made by putting other elements into another crystal's structure, and relaxing or resizing it with learned potentials"}, "ground_state": {"method": "r²SCAN", "program": "our DFT code", "energy_above_hull_meV_per_atom": 0, "magnetic_order": "antiferromagnetic"}, "notes_on_the_results": {"notes": ["Within 1.5 eV of the Fermi level the density of states, per eV and atom and averaged over about 0.1 eV, is highest (0.63) at −0.50 eV. It stays above half of that from −1.18 to +0.13 eV. Within 1.5 eV of the Fermi level it is lowest (0.000) at the upper end of that range.", "These states are calculated without spin–orbit coupling, which would split Ba 5p, Ir 5d and Lu 4f.", "The remaining notes are on the crystal's structure and ground state.", "The crystal's relaxation began in space group C2/m with 20 atoms in the primitive cell, and ended within 0.03 Å of the higher symmetry of space group R-3m.", "The ground state's Fermi level lies about 0.4 eV below a gap of about 0.3 eV, with 4 holes between them for every 40 atoms."]}, "run_times": {"this_property": ["Our DFT code, r²SCAN single point with density of states, 2 runs (40 atoms, 7×7×7 k-mesh, 13×13×13 k-mesh for the density of states, spin-polarised): 41 to 53 min each on 16 vCPUs (Intel Xeon).", "Of these, the runs added for the analysis of the shells (methods run: r²SCAN) used 11 vCPU-hours.", "Of these, the runs added for the analysis of the Fermi level (methods run: r²SCAN) used 14 vCPU-hours.", "A calculation may also rest on runs that weren't added for it."]}}